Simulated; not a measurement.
{"series": "Adsorption of MeOH on layered materials", "what_changes": "the material", "about": "These values are gathered from the members' own records, and the series may have further members that aren't given here. A pair of members is compared in the methods that have both. The methods disagree on it if two put it in opposite orders, each by more than any stated margin, and it's otherwise too close to tell if one is within that margin. Signs are counted likewise. A percentage is null where the mean size is within the margin. Agreement between methods doesn't show that they're right.", "quantities": [{"quantity": "adsorption energy, in eV", "methods_and_checks": ["Plane-wave PAW DFT, with one adsorbate in a periodic slab's cell. A learned potential proposed the poses, r²SCAN+rVV10 relaxed the best, and the other functionals took its lowest structure, which they relaxed again on metals and left as it was elsewhere, so another form may be lower in them. Each value is for the lowest structure found in which the adsorbate stays whole, counted from the clean slab and the free adsorbate, and is negative for binding. A member that reacted in every start, or in effect in its lowest structure, is missing. Reactions weren't searched for and no barrier was calculated, so a member with no remark on a lower product may be only metastable too. Members can also differ in their cell, as each one's coverage shows, and unlike surfaces in their slab's thickness and in how fully they're ended."], "members": [{"member": "a free sheet of graphene", "note": "0.8 per nm²; no bond to the surface", "r²SCAN+rVV10": -0.22, "rev-vdW-DF2": -0.19, "RPBE-D3": -0.23}, {"member": "graphite(0001)", "note": "0.8 per nm²; no bond to the surface", "r²SCAN+rVV10": -0.24, "rev-vdW-DF2": -0.21, "RPBE-D3": -0.24}, {"member": "a free monolayer of h-BN", "note": "0.7 per nm²; hydrogen-bonded; its class is unchecked against measurements", "r²SCAN+rVV10": -0.22, "rev-vdW-DF2": -0.2, "RPBE-D3": -0.23, "HSE06-D3": -0.21, "ωB97M-V": -0.23}, {"member": "a free monolayer of MoS₂", "note": "0.7 per nm²; no bond to the surface; its class is unchecked against measurements", "r²SCAN+rVV10": -0.24, "rev-vdW-DF2": -0.22, "RPBE-D3": -0.22, "HSE06-D3": -0.27, "ωB97M-V": -0.26}, {"member": "a free monolayer of MoSe₂", "note": "0.7 per nm²; no bond to the surface; its class is unchecked against measurements", "r²SCAN+rVV10": -0.24, "rev-vdW-DF2": -0.21, "RPBE-D3": -0.23, "HSE06-D3": -0.28, "ωB97M-V": -0.26}, {"member": "a free monolayer of WS₂", "note": "0.7 per nm²; no bond to the surface; its class is unchecked against measurements", "r²SCAN+rVV10": -0.23, "rev-vdW-DF2": -0.22, "RPBE-D3": -0.22, "HSE06-D3": -0.28, "ωB97M-V": -0.26}, {"member": "a free monolayer of WSe₂", "note": "0.7 per nm²; no bond to the surface; its class is unchecked against measurements", "r²SCAN+rVV10": -0.23, "rev-vdW-DF2": -0.2, "RPBE-D3": -0.23, "HSE06-D3": -0.28, "ωB97M-V": -0.26}], "agreement": {"margin": 0.05, "all methods": {"on_each_member's_sign": {"agree": 7, "disagree": 0}, "on_each_pair's_order": {"agree": 0, "disagree": 0, "too_close_to_tell": 21}}, "rev-vdW-DF2 against r²SCAN+rVV10": {"on_each_member's_sign": {"agree": 7, "disagree": 0}, "on_each_pair's_order": {"agree": 0, "disagree": 0, "too_close_to_tell": 21}, "mean_difference": 0.0243, "mean_absolute_difference_as_percent_of_the_mean_size": 10.5, "mean_absolute_difference_in_changes_between_members_as_percent_of_their_mean_size": null}, "RPBE-D3 against r²SCAN+rVV10": {"on_each_member's_sign": {"agree": 7, "disagree": 0}, "on_each_pair's_order": {"agree": 0, "disagree": 0, "too_close_to_tell": 21}, "mean_difference": 0.00286, "mean_absolute_difference_as_percent_of_the_mean_size": 3.7, "mean_absolute_difference_in_changes_between_members_as_percent_of_their_mean_size": null}, "HSE06-D3 against r²SCAN+rVV10": {"on_each_member's_sign": {"agree": 5, "disagree": 0}, "on_each_pair's_order": {"agree": 0, "disagree": 0, "too_close_to_tell": 10}, "mean_difference": -0.032, "mean_absolute_difference_as_percent_of_the_mean_size": 15.5, "mean_absolute_difference_in_changes_between_members_as_percent_of_their_mean_size": null}, "ωB97M-V against r²SCAN+rVV10": {"on_each_member's_sign": {"agree": 5, "disagree": 0}, "on_each_pair's_order": {"agree": 0, "disagree": 0, "too_close_to_tell": 10}, "mean_difference": -0.022, "mean_absolute_difference_as_percent_of_the_mean_size": 9.5, "mean_absolute_difference_in_changes_between_members_as_percent_of_their_mean_size": null}}}]}